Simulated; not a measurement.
{"formula": "Sr4Sb2O9", "space_group": "P2_1/c", "property": "band gap", "method": {"name": "HSE06, without phonons or spin–orbit coupling, but for the values that name the coupling", "program": "dft", "known_error": "In our tests on 31 oxides and halides of Zn, Cd, Ga, In, Ge, Sn or Sb, HSE06's gap was nearly always narrower than the measured one, by 0.55 eV on average."}, "notes": ["The change that spin–orbit coupling makes to the gap is from HSE06 made self-consistent with it.", "Coordinates of k are in the reciprocal axes of the conventional cell."], "values": {"band_gap_eV": 3.77, "gap_type": "indirect", "valence_top_at": "zone-boundary point k = (0, 0.5, 0)", "conduction_bottom_at": "Γ", "least_direct_gap_eV": 3.83, "least_direct_gap_at": "Γ", "band_gap_with_spin_orbit_eV": 3.78, "least_direct_gap_with_spin_orbit_eV": 3.83}, "structure": {"cell": {"a": 8.27, "b": 5.916, "c": 19.408, "beta": 114.97}, "sites": [["Sr", "4e", 0.0737, 0.0323, 0.832], ["Sr", "4e", 0.247, 0.5454, 0.9901], ["Sr", "4e", 0.3409, 0.0031, 0.3334], ["Sr", "4e", 0.4229, 0.0445, 0.1674], ["Sb", "2a", 0, 0, 0], ["Sb", "2b", 0.5, 0, 0], ["Sb", "4e", 0.169, 0.5084, 0.1606], ["O", "4e", 0.0216, 0.7244, 0.0657], ["O", "4e", 0.0416, 0.0213, 0.3195], ["O", "4e", 0.042, 0.2057, 0.0897], ["O", "4e", 0.2643, 0.5191, 0.5253], ["O", "4e", 0.272, 0.722, 0.7206], ["O", "4e", 0.2914, 0.1932, 0.7467], ["O", "4e", 0.3478, 0.0352, 0.624], ["O", "4e", 0.366, 0.6572, 0.4042], ["O", "4e", 0.4217, 0.2167, 0.4474]], "relaxed_in": "r²SCAN", "starting_structure": "a guess, made by putting other elements into another crystal's structure, and relaxing or resizing it with learned potentials"}, "ground_state": {"method": "r²SCAN", "program": "dft", "energy_above_hull_meV_per_atom": 11, "band_gap_eV": 2.77, "band_gap_with_spin_orbit_eV": 2.77, "magnetic_order": "none"}, "run_times": {"this_property": ["HSE06 single point with band energies, 2 runs (60 atoms): 38 s (6 k-points, bands at 2 k-points) and 51 s (12 k-points, bands at 6 k-points) on 32 vCPUs (AMD EPYC).", "HSE06+SOC single point with band energies (60 atoms, 6 k-points, bands at 2 k-points): 4.0 min on 32 vCPUs (AMD EPYC).", "Together these used 2.9 vCPU-hours."]}}